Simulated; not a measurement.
{"formula": "Rb2ScF5", "space_group": "C2/m", "property": "orbital make-up of the electronic states", "method": {"name": "r²SCAN, with Löwdin's projections of the states", "program": "our DFT code", "known_error": "In our tests on 61 crystals, our DFT code and VASP agreed within 0.05 eV on a centre and 1 point on a share nine times in ten, but another choice of orbitals often changes a share by 10 to 60% of itself, and typically moves a centre by 0.1 eV, or by 0.3 for an early metal's d and 0.7 for a metal's p."}, "notes": ["Our DFT code projects the states on free atoms' orbitals, made orthogonal by Löwdin's method, and our own script averages over energy, so counts and shares are approximate.", "A shell's centre is the mean energy of the middle 80% of its filled states, over all its element's atoms, and its marks are the means around their 10% and 90% points. Its count includes its share of the bonds, so a formally empty shell has one too.", "What a shell has below the lowest energy that is counted, as in the 2s bands of N, O and F, is left out, so its count can be short.", "Energies are from the valence-band top, and states are counted down to −12 eV, or −17 for Rb 4p. A shell may have gaps between its marks, so its centre is a mean and needn't be a level. Weight in a distant band can pull a mark far out, and the centre too.", "The shares of the highest filled and the lowest empty state are means over any states that are degenerate with them. Those within 0.3 eV can differ, since a flatter band nearby can outweigh that state.", "The rest of the states lies in shells that aren't named, such as most elements' outer s, or in no orbital, as between the atoms. Most metals' empty p shells aren't projected on, so their neighbours' counts and shares take in part of that weight.", "The d shell of Sc is wide enough to take in part of the neighbours' states, so its weight in the filled states can be too high.", "These states are calculated without spin–orbit coupling, which would split Rb 4p.", "The remaining notes are on the crystal's structure and ground state.", "The gap of a halide in r²SCAN is typically 25 to 35% too narrow, by our tests."], "structure": {"cell": {"a": 13.845, "b": 5.989, "c": 7.643, "beta": 119.1}, "sites": [["Rb", "4i", 0.0239, 0, 0.7535], ["Rb", "4i", 0.3331, 0, 0.7268], ["Sc", "4i", 0.3136, 0, 0.2197], ["F", "4e", 0.25, 0.25, 0], ["F", "4i", 0.1616, 0, 0.1941], ["F", "4i", 0.4415, 0, 0.1674], ["F", "8j", 0.1349, 0.2602, 0.5783]], "relaxed_in": "r²SCAN", "starting_structure": "a guess, made by putting other elements into another crystal's structure, and relaxing or resizing it with learned potentials"}, "values": {"filled_shells": {"Rb 4p": {"electrons_per_atom": 6.0, "centre_eV": -6.52, "lower_mark_eV": -6.8, "upper_mark_eV": -6.3}, "Sc 3d": {"electrons_per_atom": 1.0, "centre_eV": -1.57, "lower_mark_eV": -2.6, "upper_mark_eV": -0.8}, "F 2p": {"electrons_per_atom": 5.7, "centre_eV": -0.84, "lower_mark_eV": -2.0, "upper_mark_eV": -0.1}}, "shares_within_0.3_eV_of_the_valence_band_top_percent": {"F 2p": 98, "the rest": 1}, "shares_within_0.3_eV_of_the_conduction_band_bottom_percent": {"Sc 3d": 90, "F 2p": 7, "the rest": 2}, "shares_of_the_highest_filled_state_percent": {"F 2p": 99, "the rest": 1}, "shares_of_the_lowest_empty_state_percent": {"Sc 3d": 91, "F 2p": 6, "the rest": 3}}, "ground_state": {"method": "r²SCAN", "program": "our DFT code", "energy_above_hull_meV_per_atom": 0, "magnetic_order": "none"}, "notes_on_the_results": {"notes": ["The highest energy at which Rb 4p holds most of the states is −6.25 eV, and the next band begins 3.55 eV above that."]}, "run_times": {"this_property": ["Our DFT code, r²SCAN single point with density of states (16 atoms, 100 k-points, 1,089-point k-mesh for the density of states): 70 s on 16 vCPUs (Intel Xeon)."]}}